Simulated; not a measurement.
{"material": "Fm-3m KI(100) on P-3m1 HfSe₂(0001)", "family": "junctions of semiconductors and insulators", "design": {"substrate": "HfSe2", "film": "KI", "fit": 1}, "method": "One abrupt interface between two stoichiometric slabs in vacuum, at 0 K, with the film strained to the substrate. Indices are on the axes of each space group's standard setting. Each crystal was relaxed beforehand in r²SCAN+rVV10 in VASP. The learned potential PET-MAD ranked its faces and endings, and with D3 chose the arrangement, and but for magnetic metals and some other magnets set the film's thinning and inner displacements and each slab's far face, which DFT holds as they are. r²SCAN+rVV10 in our DFT code (PAW, 480 eV, dipole correction) relaxed up to 6 Å on each side of the interface, and the same atoms of each slab alone, for up to three pairs of endings. The values are those of the pair with the highest work of separation less the cost of its two cuts, which is the potential's less what the bare slabs gain in DFT. Band edges are those of the unstrained bulk crystals in HSE06, plus any spin–orbit shift from r²SCAN in VASP, lined up by the atoms' potentials in each slab's middle, and followed to the interface along any field there.", "check_against_measurements": {"summary": "The valence offsets were compared with published measurements on 103 pairs, whatever face was measured, and the conduction offsets on 40, many of them derived from measured gaps. They were 0.91 and 0.93 eV off (root mean square). Half of the valence offsets were within 0.38 eV, but 19 missed by over 1 eV, and the worst by 3.9 eV. Sorted afterwards, those with a face that is said to be made neutral by a partly filled plane, or with a warning of a field, did no better than predicting no change, and those with a gap of over 6 eV were about 1.2 eV off. The work and the dipole are unchecked. About a fifth of the library was added after this comparison: most of its magnets, ordered alloys and semimetals, every crystal of over 24 atoms, and those with Pr, Nd or a noble gas.", "properties": {"valence offset": {"bar": "missed, with a mean error in a change of 0.92 eV, against a bar of 0.35 and 1.76 for predicting no change", "least_change_taken_as_resolved": "0.95 eV"}, "conduction offset": {"bar": "missed, with a mean error in a change of 0.70 eV, against a bar of 0.35 and 1.42 for predicting no change", "least_change_taken_as_resolved": "0.95 eV"}}}, "known_limit": "Our DFT code often warns that a k-mesh, which is shifted off Γ, lacks the crystal's symmetry. For 107 bulk crystals with that warning, the HSE06 gaps were within 0.1 eV of VASP's. Its effect on the slabs is untested.", "warnings": ["Nothing tests how far the two crystals would react in time, or whether this interface could be grown. Other faces, endings or oxygen contents can give very different values."], "substrate": {"formula": "HfSe2", "space_group": "P-3m1", "lattice_lengths_A": [3.755, 3.755, 6.19], "face": "(0001)", "cells_in_the_ending": 1, "outer_planes_before_relaxing": "Se, Hf at 1.6 Å", "on_the_relaxed_bare_face": "each element's outermost atom lies at a depth of 0.0 Å for Se and 1.6 Å for Hf", "hse06_gap_eV": 1.0, "r2scan_rvv10_gap_without_spin_orbit_coupling_eV": 0.78, "spin_orbit_coupling_included": true, "bare_ionisation_energy_eV": 5.87, "bare_electron_affinity_eV": 4.87}, "film": {"formula": "KI", "space_group": "Fm-3m", "lattice_lengths_A": [7.013, 7.013, 7.013], "face": "(100)", "cells_in_the_ending": 1, "outer_planes_before_relaxing": "KI, KI at 3.5 Å", "on_the_relaxed_bare_face": "each element's outermost atom lies at a depth of 0.0 Å for I and 0.1 Å for K", "note": "The lattice lengths are the unstrained crystal's, and the bare levels the strained film's.", "hse06_gap_eV": 4.71, "r2scan_rvv10_gap_without_spin_orbit_coupling_eV": 4.57, "spin_orbit_coupling_included": true, "bare_ionisation_energy_eV": 5.93, "bare_electron_affinity_eV": 1.22}, "fit": "6 cells of KI(100) on 12 of HfSe₂(0001), with [01-3] along [11-20], in 146.5 Å² and 216 atoms; the film is strained by +3.1% and −3.7% in the plane and +0.4% along its normal", "values": {"valence_offset_eV": -0.14, "conduction_offset_eV": 3.57, "work_of_separation_J_per_m2": 0.2, "shortest_distance_across_A": 3.58, "interface_dipole_eV": -0.08, "alignment": "between types I and II, as the two valence edges are nearly level"}, "standard_errors": {}, "definitions": {"valence_offset_eV": "The film's valence edge less the substrate's.", "conduction_offset_eV": "The film's conduction edge less the substrate's.", "work_of_separation_J_per_m2": "The energy to part the interface into two relaxed slabs, with the film still strained.", "shortest_distance_across_A": "The shortest distance between an atom of the substrate and one of the film.", "interface_dipole_eV": "How far joining raises the film's levels against the substrate's, from where a common vacuum level puts them."}, "search": ["the learned potential PET-MAD, with D3's dispersion, relaxed 32 placings, and has a work of separation of 0.27 J/m² for this one", "HfSe₂ ends, before relaxing and in one cell of its face, in Se, Hf at 1.6 Å", "KI ends, before relaxing and in one cell of its face, in KI, KI at 3.5 Å"], "other_endings": [], "bonding": "shortest distance across 3.58 Å (K–Se, the film's atom first); contacts within 1.17 times their covalent radii and 0.7 Å of both atoms' shortest: K–Se 2.0 per nm² at 3.58–3.71 Å", "structure": {"cell_A": [[-11.264, 0.0, 0.0], [3.755, -13.007, 0.0], [0.0, 0.0, 56.0]], "symbols": "Se Hf Se Se Hf Se Se Hf Se Se Hf Se Se Hf Se Se Hf Se Se Hf Se Se Hf Se Se Hf Se Se Hf Se Se Hf Se Se Hf Se Se Hf Se Se Hf Se Se Hf Se Se Hf Se Se Hf Se Se Hf Se Se Hf Se Se Hf Se Se Hf Se Se Hf Se Se Hf Se Se Hf Se Se Hf Se Se Hf Se Se Hf Se Se Hf Se Se Hf Se Se Hf Se Se Hf Se Se Hf Se Se Hf Se Se Hf Se Se Hf Se Se Hf Se Se Hf Se Se Hf Se Se Hf Se Se Hf Se Se Hf Se Se Hf Se Se Hf Se Se Hf Se Se Hf Se Se Hf Se Se Hf Se Se Hf Se K I K I K I K I K I K I K I K I K I K I K I K I K I K I K I K I K I K I K I K I K I K I K I K I K I K I K I K I K I K I K I K I K I K I K I K I", "substrate_atoms": 144, "positions_from_the_learned_potential_A": [[-3.76, -8.67, 6.63], [-5.64, -9.76, 8.19], [-5.63, -7.59, 9.74], [-3.75, -8.67, 12.85], [-5.63, -9.76, 14.4], [-5.63, -7.59, 15.96], [-3.75, -8.67, 19.04], [-5.63, -9.76, 20.59], [-5.63, -7.59, 22.15], [-3.74, -8.69, 25.24], [-5.63, -9.76, 26.79], [-5.61, -7.58, 28.34], [-5.63, -5.42, 6.63], [-7.51, -6.51, 8.19], [-7.51, -4.33, 9.74], [-5.63, -5.42, 12.85], [-7.51, -6.5, 14.4], [-7.51, -4.34, 15.96], [-5.63, -5.42, 19.04], [-7.51, -6.5, 20.59], [-7.51, -4.34, 22.15], [-5.64, -5.42, 25.24], [-7.5, -6.51, 26.8], [-7.5, -4.33, 28.36], [-7.51, -2.17, 6.63], [-9.39, -3.26, 8.19], [-9.39, -1.08, 9.74], [-7.51, -2.17, 12.85], [-9.39, -3.25, 14.4], [-9.39, -1.08, 15.96], [-7.51, -2.17, 19.04], [-9.39, -3.25, 20.59], [-9.39, -1.08, 22.15], [-7.5, -2.17, 25.25], [-9.39, -3.25, 26.79], [-9.4, -1.08, 28.34], [-0.0, -8.67, 6.63], [-1.88, -9.76, 8.19], [-1.88, -7.59, 9.74], [0.0, -8.67, 12.85], [-1.88, -9.76, 14.4], [-1.88, -7.59, 15.96], [0.0, -8.67, 19.04], [-1.88, -9.76, 20.59], [-1.88, -7.59, 22.15], [0.0, -8.68, 25.27], [-1.88, -9.76, 26.81], [-1.88, -7.58, 28.37], [-1.88, -5.42, 6.63], [-3.76, -6.51, 8.19], [-3.76, -4.33, 9.74], [-1.88, -5.42, 12.85], [-3.75, -6.5, 14.4], [-3.75, -4.34, 15.96], [-1.88, -5.42, 19.04], [-3.75, -6.5, 20.59], [-3.75, -4.34, 22.15], [-1.85, -5.44, 25.22], [-3.75, -6.51, 26.76], [-3.73, -4.35, 28.31], [-3.76, -2.17, 6.63], [-5.64, -3.26, 8.19], [-5.63, -1.08, 9.74], [-3.75, -2.17, 12.85], [-5.63, -3.25, 14.4], [-5.63, -1.08, 15.96], [-3.75, -2.17, 19.04], [-5.63, -3.25, 20.59], [-5.63, -1.08, 22.15], [-3.76, -2.16, 25.24], [-5.61, -3.26, 26.79], [-5.64, -1.09, 28.36], [-1.88, -11.92, 6.63], [-7.51, -0.01, 8.19], [-3.76, -10.84, 9.74], [-1.88, -11.92, 12.85], [-7.51, -0.0, 14.4], [-3.75, -10.84, 15.96], [-1.88, -11.92, 19.04], [-7.51, -0.0, 20.59], [-3.75, -10.84, 22.15], [-1.87, -11.93, 25.27], [-7.52, -0.0, 26.79], [-3.76, -10.84, 28.36], [-7.51, -8.67, 6.63], [1.87, -9.76, 8.19], [1.88, -7.59, 9.74], [-7.51, -8.67, 12.85], [1.88, -9.76, 14.4], [1.88, -7.59, 15.96], [-7.51, -8.67, 19.04], [1.88, -9.76, 20.59], [1.88, -7.59, 22.15], [-7.52, -8.68, 25.25], [1.89, -9.76, 26.82], [1.89, -7.58, 28.38], [-9.39, -5.42, 6.63], [-0.0, -6.51, 8.19], [-0.0, -4.33, 9.74], [-9.39, -5.42, 12.85], [0.0, -6.5, 14.4], [0.0, -4.34, 15.96], [-9.39, -5.42, 19.04], [0.0, -6.5, 20.59], [0.0, -4.34, 22.15], [-9.38, -5.43, 25.26], [0.01, -6.51, 26.8], [-0.01, -4.33, 28.35], [-0.0, -2.17, 6.63], [-1.88, -3.26, 8.19], [-1.88, -1.08, 9.74], [0.0, -2.17, 12.85], [-1.88, -3.25, 14.4], [-1.88, -1.08, 15.96], [0.0, -2.17, 19.04], [-1.88, -3.25, 20.59], [-1.88, -1.08, 22.15], [0.01, -2.17, 25.23], [-1.88, -3.26, 26.75], [-1.87, -1.11, 28.34], [1.87, -11.92, 6.63], [-3.76, -0.01, 8.19], [-0.0, -10.84, 9.74], [1.88, -11.92, 12.85], [-3.75, -0.0, 14.4], [0.0, -10.84, 15.96], [1.88, -11.92, 19.04], [-3.75, -0.0, 20.59], [0.0, -10.84, 22.15], [1.87, -11.91, 25.26], [-3.75, -0.0, 26.81], [0.0, -10.85, 28.39], [-5.63, -11.92, 6.63], [-0.0, -0.01, 8.19], [-7.51, -10.84, 9.74], [-5.63, -11.92, 12.85], [0.0, 0.0, 14.4], [-7.51, -10.84, 15.96], [-5.63, -11.92, 19.04], [0.0, 0.0, 20.59], [-7.51, -10.84, 22.15], [-5.64, -11.92, 25.24], [-0.01, -0.01, 26.78], [-7.5, -10.84, 28.37], [-2.25, -10.44, 49.3], [1.18, -9.35, 49.37], [1.2, -9.35, 45.85], [-2.25, -10.44, 45.83], [-2.26, -10.44, 42.34], [1.19, -9.36, 42.34], [1.19, -9.36, 38.82], [-2.26, -10.44, 38.82], [-2.27, -10.44, 35.29], [1.17, -9.36, 35.32], [1.17, -9.34, 31.6], [-2.24, -10.4, 31.89], [-4.13, -3.94, 49.3], [-0.69, -2.85, 49.37], [-0.68, -2.85, 45.85], [-4.13, -3.93, 45.83], [-4.13, -3.94, 42.34], [-0.69, -2.86, 42.34], [-0.69, -2.86, 38.82], [-4.13, -3.94, 38.82], [-4.13, -3.94, 35.32], [-0.69, -2.85, 35.31], [-0.68, -2.83, 31.62], [-4.17, -3.91, 31.95], [-8.51, -1.77, 49.3], [-5.07, -0.68, 49.37], [-5.06, -0.68, 45.85], [-8.51, -1.77, 45.83], [-8.51, -1.77, 42.34], [-5.07, -0.69, 42.34], [-5.07, -0.69, 38.82], [-8.51, -1.77, 38.82], [-8.51, -1.77, 35.3], [-5.06, -0.67, 35.35], [-5.03, -0.64, 31.77], [-8.44, -1.78, 31.91], [2.13, -12.61, 49.3], [-5.7, -11.52, 49.37], [-5.69, -11.52, 45.85], [2.13, -12.6, 45.83], [2.12, -12.61, 42.34], [-5.7, -11.53, 42.34], [-5.7, -11.53, 38.82], [2.12, -12.61, 38.82], [2.15, -12.6, 35.28], [-5.69, -11.53, 35.31], [-5.67, -11.55, 31.55], [2.15, -12.57, 31.88], [-6.64, -8.27, 49.3], [-3.2, -7.18, 49.37], [-3.18, -7.19, 45.85], [-6.63, -8.27, 45.83], [-6.64, -8.28, 42.34], [-3.19, -7.19, 42.34], [-3.19, -7.19, 38.82], [-6.64, -8.28, 38.82], [-6.65, -8.29, 35.29], [-3.22, -7.19, 35.32], [-3.25, -7.16, 31.66], [-6.69, -8.32, 31.89], [0.25, -6.1, 49.3], [-7.58, -5.02, 49.37], [-7.57, -5.02, 45.85], [0.25, -6.1, 45.83], [0.25, -6.11, 42.34], [-7.57, -5.02, 42.34], [-7.57, -5.02, 38.82], [0.25, -6.11, 38.82], [0.23, -6.11, 35.29], [-7.59, -5.03, 35.35], [-7.6, -5.06, 31.77], [0.21, -6.1, 31.89]], "relaxed_positions_A": [[-3.76, -8.67, 6.63], [-5.64, -9.76, 8.19], [-5.63, -7.59, 9.74], [-3.75, -8.67, 12.85], [-5.63, -9.76, 14.4], [-5.63, -7.59, 15.96], [-3.75, -8.67, 19.04], [-5.63, -9.76, 20.59], [-5.63, -7.59, 22.15], [-3.74, -8.69, 25.23], [-5.63, -9.76, 26.78], [-5.62, -7.59, 28.33], [-5.63, -5.42, 6.63], [-7.51, -6.51, 8.19], [-7.51, -4.33, 9.74], [-5.63, -5.42, 12.85], [-7.51, -6.5, 14.4], [-7.51, -4.34, 15.96], [-5.63, -5.42, 19.04], [-7.51, -6.5, 20.59], [-7.51, -4.34, 22.15], [-5.65, -5.42, 25.22], [-7.5, -6.51, 26.8], [-7.51, -4.33, 28.35], [-7.51, -2.17, 6.63], [-9.39, -3.26, 8.19], [-9.39, -1.08, 9.74], [-7.51, -2.17, 12.85], [-9.39, -3.25, 14.4], [-9.39, -1.08, 15.96], [-7.51, -2.17, 19.04], [-9.39, -3.25, 20.59], [-9.39, -1.08, 22.15], [-7.51, -2.17, 25.23], [-9.39, -3.25, 26.78], [-9.4, -1.09, 28.33], [-0.0, -8.67, 6.63], [-1.88, -9.76, 8.19], [-1.88, -7.59, 9.74], [0.0, -8.67, 12.85], [-1.88, -9.76, 14.4], [-1.88, -7.59, 15.96], [0.0, -8.67, 19.04], [-1.88, -9.76, 20.59], [-1.88, -7.59, 22.15], [0.0, -8.68, 25.26], [-1.88, -9.76, 26.81], [-1.88, -7.58, 28.36], [-1.88, -5.42, 6.63], [-3.76, -6.51, 8.19], [-3.76, -4.33, 9.74], [-1.88, -5.42, 12.85], [-3.75, -6.5, 14.4], [-3.75, -4.34, 15.96], [-1.88, -5.42, 19.04], [-3.75, -6.5, 20.59], [-3.75, -4.34, 22.15], [-1.86, -5.44, 25.21], [-3.75, -6.5, 26.76], [-3.74, -4.34, 28.31], [-3.76, -2.17, 6.63], [-5.64, -3.26, 8.19], [-5.63, -1.08, 9.74], [-3.75, -2.17, 12.85], [-5.63, -3.25, 14.4], [-5.63, -1.08, 15.96], [-3.75, -2.17, 19.04], [-5.63, -3.25, 20.59], [-5.63, -1.08, 22.15], [-3.76, -2.16, 25.22], [-5.62, -3.26, 26.78], [-5.64, -1.1, 28.36], [-1.88, -11.92, 6.63], [-7.51, -0.01, 8.19], [-3.76, -10.84, 9.74], [-1.88, -11.92, 12.85], [-7.51, 0.0, 14.4], [-3.75, -10.84, 15.96], [-1.88, -11.92, 19.04], [-7.51, 0.0, 20.59], [-3.75, -10.84, 22.15], [-1.87, -11.93, 25.25], [-7.52, -0.0, 26.79], [-3.76, -10.85, 28.35], [-7.51, -8.67, 6.63], [1.87, -9.76, 8.19], [1.88, -7.59, 9.74], [-7.51, -8.67, 12.85], [1.88, -9.76, 14.4], [1.88, -7.59, 15.96], [-7.51, -8.67, 19.04], [1.88, -9.76, 20.59], [1.88, -7.59, 22.15], [-7.52, -8.68, 25.24], [1.88, -9.76, 26.82], [1.88, -7.58, 28.37], [-9.39, -5.42, 6.63], [-0.0, -6.51, 8.19], [-0.0, -4.33, 9.74], [-9.39, -5.42, 12.85], [0.0, -6.5, 14.4], [0.0, -4.34, 15.96], [-9.39, -5.42, 19.04], [0.0, -6.5, 20.59], [0.0, -4.34, 22.15], [-9.38, -5.43, 25.24], [0.0, -6.51, 26.8], [-0.01, -4.33, 28.34], [-0.0, -2.17, 6.63], [-1.88, -3.26, 8.19], [-1.88, -1.08, 9.74], [0.0, -2.17, 12.85], [-1.88, -3.25, 14.4], [-1.88, -1.08, 15.96], [0.0, -2.17, 19.04], [-1.88, -3.25, 20.59], [-1.88, -1.08, 22.15], [0.0, -2.17, 25.21], [-1.88, -3.26, 26.76], [-1.87, -1.1, 28.34], [1.87, -11.92, 6.63], [-3.76, -0.01, 8.19], [-0.0, -10.84, 9.74], [1.88, -11.92, 12.85], [-3.75, 0.0, 14.4], [0.0, -10.84, 15.96], [1.88, -11.92, 19.04], [-3.75, 0.0, 20.59], [0.0, -10.84, 22.15], [1.87, -11.92, 25.25], [-3.75, -0.0, 26.81], [-0.0, -10.85, 28.38], [-5.63, -11.92, 6.63], [-0.0, -0.01, 8.19], [-7.51, -10.84, 9.74], [-5.63, -11.92, 12.85], [0.0, 0.0, 14.4], [-7.51, -10.84, 15.96], [-5.63, -11.92, 19.04], [0.0, 0.0, 20.59], [-7.51, -10.84, 22.15], [-5.64, -11.92, 25.22], [-0.0, -0.01, 26.78], [-7.5, -10.85, 28.36], [-2.26, -10.43, 49.3], [1.18, -9.35, 49.36], [1.19, -9.35, 45.85], [-2.26, -10.43, 45.82], [-2.26, -10.44, 42.33], [1.18, -9.36, 42.33], [1.18, -9.36, 38.82], [-2.26, -10.44, 38.82], [-2.26, -10.43, 35.31], [1.17, -9.35, 35.29], [1.17, -9.34, 31.75], [-2.24, -10.41, 31.82], [-4.13, -3.93, 49.3], [-0.7, -2.84, 49.36], [-0.68, -2.85, 45.85], [-4.13, -3.93, 45.82], [-4.14, -3.94, 42.33], [-0.69, -2.85, 42.33], [-0.69, -2.85, 38.82], [-4.14, -3.94, 38.82], [-4.13, -3.93, 35.35], [-0.69, -2.84, 35.29], [-0.68, -2.83, 31.77], [-4.16, -3.91, 31.9], [-8.52, -1.76, 49.3], [-5.08, -0.68, 49.36], [-5.06, -0.68, 45.85], [-8.51, -1.76, 45.82], [-8.52, -1.77, 42.33], [-5.07, -0.68, 42.33], [-5.07, -0.68, 38.82], [-8.52, -1.77, 38.82], [-8.51, -1.77, 35.33], [-5.06, -0.67, 35.33], [-5.04, -0.65, 31.86], [-8.45, -1.79, 31.85], [2.12, -12.6, 49.3], [-5.7, -11.52, 49.36], [-5.69, -11.52, 45.85], [2.12, -12.6, 45.82], [2.12, -12.61, 42.33], [-5.7, -11.52, 42.33], [-5.7, -11.52, 38.82], [2.12, -12.61, 38.82], [2.14, -12.59, 35.31], [-5.69, -11.53, 35.28], [-5.67, -11.54, 31.74], [2.15, -12.57, 31.81], [-6.64, -8.27, 49.3], [-3.2, -7.18, 49.36], [-3.19, -7.18, 45.85], [-6.64, -8.26, 45.82], [-6.64, -8.27, 42.33], [-3.2, -7.19, 42.33], [-3.2, -7.19, 38.82], [-6.64, -8.27, 38.82], [-6.65, -8.29, 35.32], [-3.22, -7.19, 35.3], [-3.24, -7.17, 31.79], [-6.69, -8.31, 31.83], [0.25, -6.1, 49.3], [-7.58, -5.01, 49.36], [-7.57, -5.01, 45.85], [0.25, -6.1, 45.82], [0.25, -6.1, 42.33], [-7.58, -5.02, 42.33], [-7.58, -5.02, 38.82], [0.25, -6.1, 38.82], [0.23, -6.11, 35.31], [-7.58, -5.03, 35.33], [-7.6, -5.05, 31.86], [0.21, -6.1, 31.82]], "largest_force_eV_per_A": 0.014}, "run_times": ["structure search with the learned potential PET-MAD and D3 (216 atoms): 160 s on 16 vCPUs (AMD EPYC).", "r²SCAN+rVV10 potentials and edges of a bulk crystal in our DFT code, 2 runs (2 to 3 atoms): 3 to 4 s each on 16 vCPUs (AMD EPYC).", "HSE06 band edges of a bulk crystal in our DFT code, 2 runs (2 to 3 atoms): 6 to 7 s each on 16 vCPUs (AMD EPYC).", "r²SCAN+rVV10 relaxation of a slab in our DFT code, 3 runs (72 to 216 atoms): 29 to 3,021 s each on 16 vCPUs (AMD EPYC).", "r²SCAN+rVV10 single point of a slab in our DFT code, 3 runs (72 to 216 atoms): 28 to 645 s each on 16 vCPUs (AMD EPYC)."]}